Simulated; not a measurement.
{"material": "amorphous Sr₅₂Si₃₆Y₁₂ oxide", "family": "silicate, aluminate and oxynitride glasses", "design": {"Al": 0, "Mg": 0, "Sr": 52, "La": 0, "Y": 12, "Sc": 0, "Ta": 0, "Ti": 0, "nitrogen": 0}, "nominal_atomic_percent": {"Sr": 21.49, "Si": 14.88, "Y": 4.96, "O": 58.68}, "method": "One small cell of this glass, which a learned potential quenched from the melt. r²SCAN in the DFT code relaxed the atoms without spin, in a cell whose volume the potential had set, and HSE06 was run on the result. A gap lies between a cell's highest filled and lowest empty levels at Γ, so tail and defect states count. The formation energy is from the elements' crystals and O₂ and N₂ molecules, with no correction. The quench is many orders of magnitude faster than any real melt's, and the glass has no hydrogen or pores, so a deposited film may be denser or lighter. This composition may crystallise or unmix when it is really melted.", "check_against_measurements": "None of these values has been checked against measurements.", "atoms_in_the_cell": {"O": 48, "Si": 12, "Sr": 18, "Y": 4}, "shows_crystalline_order": false, "formation_energy_ev_per_atom": -3.267, "r2scan_gap_ev": 4.449, "hse06_gap_ev": 5.468, "relaxation": {"converged": true, "steps": 7, "energy_change_ev": -0.094, "largest_force_left_ev_per_angstrom": 0.022}, "structure_from_the_learned_potential": {"cubic_cell_side_angstrom": 10.84, "positions_angstrom": {"O": [[9.721, 1.156, 2.944], [3.802, 0.09, 4.154], [7.499, 3.996, 0.281], [10.145, 7.561, 0.23], [9.004, 6.625, 2.412], [7.742, 5.774, 9.02], [8.035, 0.308, 7.287], [1.548, 2.005, 2.984], [6.515, 0.096, 9.456], [1.558, 5.908, 9.487], [3.668, 6.571, 3.198], [9.37, 3.039, 5.868], [10.682, 2.4, 0.934], [2.623, 6.43, 5.596], [1.45, 2.416, 9.191], [0.321, 5.327, 1.492], [9.435, 9.717, 5.229], [4.921, 9.859, 1.685], [6.163, 2.925, 5.298], [0.794, 10.741, 1.56], [4.06, 8.484, 5.053], [3.534, 7.215, 0.102], [10.55, 4.696, 4.169], [3.945, 2.879, 8.489], [4.424, 3.571, 3.171], [6.945, 9.039, 3.618], [3.053, 3.427, 0.176], [2.075, 8.647, 9.238], [3.575, 10.356, 6.766], [3.579, 6.928, 8.208], [7.525, 3.174, 8.517], [7.547, 9.736, 1.184], [0.114, 8.381, 7.043], [5.961, 10.376, 5.77], [3.343, 0.858, 10.301], [1.309, 3.359, 5.761], [0.516, 7.722, 2.644], [6.561, 2.026, 2.808], [6.167, 7.505, 1.696], [10.663, 5.23, 6.768], [8.164, 6.994, 5.554], [7.964, 8.852, 8.518], [0.269, 0.225, 7.009], [9.183, 0.237, 9.693], [1.221, 9.48, 5.079], [5.41, 6.241, 5.248], [6.893, 4.591, 3.34], [9.725, 4.193, 9.62]], "Si": [[7.955, 10.484, 8.793], [5.948, 3.28, 3.701], [6.322, 9.131, 2.09], [10.649, 4.029, 5.651], [8.065, 4.275, 9.618], [10.81, 9.751, 6.128], [2.678, 7.123, 9.58], [3.994, 6.814, 4.767], [3.037, 2.363, 9.725], [0.306, 1.375, 2.125], [4.431, 10.095, 5.372], [10.477, 6.802, 1.63]], "Sr": [[9.08, 3.99, 2.326], [9.616, 9.549, 2.604], [9.839, 2.108, 8.058], [5.748, 1.587, 7.539], [8.03, 1.218, 4.785], [4.497, 9.629, 10.061], [4.745, 5.389, 1.237], [3.905, 1.414, 2.044], [2.549, 4.697, 7.427], [7.294, 4.848, 6.556], [0.813, 10.676, 9.916], [7.651, 1.315, 0.584], [2.045, 4.455, 3.443], [10.578, 6.995, 4.924], [1.918, 1.096, 5.336], [10.138, 6.692, 8.639], [2.66, 8.845, 2.674], [7.769, 7.573, 10.686]], "Y": [[0.826, 4.045, 10.648], [2.445, 8.412, 6.924], [7.072, 6.733, 3.68], [7.619, 8.986, 6.24]]}}, "structure_relaxed_by_dft": {"cubic_cell_side_angstrom": 10.84, "positions_angstrom": {"O": [[9.784, 1.169, 3.026], [3.797, 0.11, 4.171], [7.531, 3.963, 0.267], [10.127, 7.48, 0.208], [9.011, 6.628, 2.432], [7.76, 5.768, 9.021], [8.039, 0.328, 7.266], [1.584, 2.017, 2.991], [6.518, 0.078, 9.438], [1.58, 5.915, 9.486], [3.669, 6.59, 3.192], [9.372, 3.057, 5.862], [10.69, 2.389, 0.96], [2.616, 6.436, 5.579], [1.439, 2.391, 9.207], [0.332, 5.313, 1.523], [9.414, 9.697, 5.214], [4.916, 9.861, 1.711], [6.152, 2.894, 5.309], [0.798, 10.742, 1.584], [4.036, 8.496, 5.058], [3.579, 7.238, 0.049], [10.568, 4.693, 4.168], [3.937, 2.848, 8.493], [4.441, 3.555, 3.184], [6.893, 9.002, 3.646], [3.053, 3.426, 0.173], [2.059, 8.658, 9.242], [3.53, 10.346, 6.765], [3.57, 6.953, 8.187], [7.55, 3.171, 8.505], [7.548, 9.736, 1.228], [0.114, 8.376, 6.998], [5.933, 10.385, 5.808], [3.324, 0.854, 10.329], [1.307, 3.376, 5.781], [0.5, 7.745, 2.613], [6.599, 2.025, 2.811], [6.182, 7.501, 1.672], [10.631, 5.248, 6.753], [8.162, 6.993, 5.538], [7.953, 8.859, 8.465], [0.248, 0.215, 6.971], [9.173, 0.213, 9.678], [1.193, 9.508, 5.019], [5.406, 6.252, 5.242], [6.908, 4.573, 3.399], [9.742, 4.187, 9.597]], "Si": [[7.954, 10.486, 8.755], [5.961, 3.255, 3.712], [6.311, 9.116, 2.106], [10.652, 4.043, 5.652], [8.078, 4.27, 9.606], [10.804, 9.744, 6.09], [2.682, 7.142, 9.561], [3.99, 6.821, 4.76], [3.024, 2.353, 9.734], [0.333, 1.38, 2.157], [4.41, 10.108, 5.389], [10.472, 6.785, 1.631]], "Sr": [[9.074, 3.968, 2.335], [9.617, 9.571, 2.624], [9.853, 2.103, 8.049], [5.779, 1.613, 7.535], [8.066, 1.214, 4.812], [4.499, 9.624, 10.095], [4.73, 5.421, 1.229], [3.907, 1.413, 2.061], [2.571, 4.708, 7.438], [7.327, 4.838, 6.531], [0.819, 10.703, 9.93], [7.646, 1.321, 0.56], [2.051, 4.445, 3.449], [10.545, 6.984, 4.894], [1.916, 1.117, 5.368], [10.153, 6.683, 8.62], [2.605, 8.919, 2.763], [7.778, 7.596, 10.671]], "Y": [[0.813, 4.043, 10.649], [2.431, 8.412, 6.916], [7.082, 6.716, 3.658], [7.58, 8.974, 6.198]]}}, "run_times": ["a learned potential's quench at 7 K/ps in LAMMPS, 4 melts to a run, 4 runs (399 to 402 atoms): 3,106 to 3,152 s each on 4 vCPUs (AMD EPYC).", "a learned potential's quench of 6 small cells in LAMMPS (80 atoms): 171 s on 4 vCPUs (AMD EPYC).", "r²SCAN relaxation, 6 runs (80 to 82 atoms): 47 to 79 s each on 16 vCPUs (AMD EPYC, Intel Xeon).", "r²SCAN single point, 6 runs (80 to 82 atoms): 11 to 24 s each on 16 vCPUs (Intel Xeon).", "HSE06 single point, 6 runs (80 to 82 atoms): 19 to 65 s each on 16 vCPUs (AMD EPYC, Intel Xeon)."]}